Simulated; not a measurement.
{"formula": "Ba7Ge(BO3)6", "space_group": "R-3", "property": "elastic stiffness", "method": {"name": "r²SCAN, from the stresses under strains of about 1% with the atoms relaxed, at 0 K", "program": "dft", "known_error": "In our tests of r²SCAN on semiconductors and insulators without moments, the bulk modulus was typically 6% from the measured one (167 crystals), and the shear modulus 4%, mostly too high (57)."}, "notes": ["The constants are the independent ones, in Voigt's notation, with x along a and y in the plane of a and b.", "The first three moduli are a polycrystal's, as Hill's means of Reuss's and Voigt's bounds, and they give the sound speeds and the Debye temperature. The hydrostatic bulk modulus is a single crystal's, in the limit of zero pressure. The minimum conductivity is Cahill's estimate of what vibrations alone would carry in the same solid fully disordered, at high temperature, and isn't the crystal's.", "An elastically stable crystal can still have unstable vibrations.", "The remaining notes are on the crystal's structure and ground state.", "The gap in r²SCAN is typically 20 to 30% too narrow, by our tests."], "values": {"bulk_modulus_GPa": 73.3, "shear_modulus_GPa": 30.3, "young_modulus_GPa": 80.0, "poisson_ratio": 0.32, "elastically_stable": true, "elastic_constants_GPa": {"C11": 105, "C12": 40.5, "C13": 61.4, "C33": 143, "C44": 28.8, "C14": 0.5, "C15": 0.9}, "density_g_per_cm3": 4.96, "hydrostatic_bulk_modulus_GPa": 71.2, "bulk_modulus_bounds_GPa": [71.2, 75.4], "shear_modulus_bounds_GPa": [30.1, 30.6], "universal_anisotropy_index": 0.14, "bulk_over_shear_modulus": 2.42, "young_moduli_along_x_y_z_GPa": [75.8, 75.8, 90.9], "linear_compressibilities_along_x_y_z_per_TPa": [6.16, 6.16, 1.7], "longitudinal_sound_speed_km_per_s": 4.79, "transverse_sound_speed_km_per_s": 2.47, "mean_sound_speed_km_per_s": 2.77, "debye_temperature_K": 338, "minimum_lattice_thermal_conductivity_W_per_m_K": 0.91}, "structure": {"cell": {"a": 13.019, "c": 9.494}, "sites": [["Ba", "3a", 0, 0, 0], ["Ba", "18f", 0.0362, 0.4694, 0.2989], ["Ge", "3b", 0, 0, 0.5], ["B", "18f", 0.0575, 0.1856, 0.2571], ["O", "18f", 0.0101, 0.2532, 0.212], ["O", "18f", 0.0285, 0.1375, 0.3948], ["O", "18f", 0.0338, 0.8643, 0.1776]], "relaxed_in": "r²SCAN", "starting_structure": "a guess, made by putting other elements into another crystal's structure, and relaxing or resizing it with learned potentials"}, "ground_state": {"method": "r²SCAN", "program": "dft", "energy_above_hull_meV_per_atom": 9, "magnetic_order": "none"}, "run_times": {"this_property": ["r²SCAN relaxation in a fixed cell for the elastic constants, 5 runs (32 atoms, 54 k-points): from 9 s (4 steps) to 58 s (5 steps) on 16 vCPUs, summing to 3.4 min."]}}